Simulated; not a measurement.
{"series": "Adsorption of the hydrides of Si, P, S and Cl on amorphous InGaZnO₄ with 6.9 OH per nm²", "what_changes": "the element", "about": "These values are gathered from the members' own records, and the series may have further members that aren't given here. A pair of members is compared in the methods that have both. The methods disagree on it if two put it in opposite orders, each by more than any stated margin, and it's otherwise too close to tell if one is within that margin. Signs are counted likewise. A percentage is null where the mean size is within the margin. Agreement between methods doesn't show that they're right.", "quantities": [{"quantity": "adsorption energy, in eV", "methods_and_checks": ["Plane-wave PAW DFT, with one adsorbate in a periodic slab's cell. A learned potential proposed the poses, r²SCAN+rVV10 relaxed the best, and the other functionals took its lowest structure, which they relaxed again on metals and left as it was elsewhere, so another form may be lower in them. Each value is for the lowest structure found in which the adsorbate stays whole, counted from the clean slab and the free adsorbate, and is negative for binding. A member that reacted in every start, or in effect in its lowest structure, is missing. Reactions weren't searched for and no barrier was calculated, so a member with no remark on a lower product may be only metastable too. Members can also differ in their cell, as each one's coverage shows, and unlike surfaces in their slab's thickness and in how fully they're ended."], "members": [{"member": "SiH4", "note": "0.9 per nm²; no bond to the surface; counted from a metastable form of the clean slab; its class is unchecked against measurements", "r²SCAN+rVV10": -0.37, "rev-vdW-DF2": -0.31, "RPBE-D3": -0.33, "HSE06-D3": -0.42, "ωB97M-V": -0.4}, {"member": "PH3", "note": "0.9 per nm²; P partly bonded to the surface's Ga at 2.74 Å; counted from a metastable form of the clean slab; its class is unchecked against measurements", "r²SCAN+rVV10": -0.5, "rev-vdW-DF2": -0.41, "RPBE-D3": -0.38, "HSE06-D3": -0.52, "ωB97M-V": -0.46}, {"member": "H2S", "note": "0.9 per nm²; hydrogen-bonded, reaching below the outermost atoms; counted from a metastable form of the clean slab; the search also met a lower product of a reaction, at -1.23 eV in r²SCAN+rVV10; its class is unchecked against measurements", "r²SCAN+rVV10": -0.63, "rev-vdW-DF2": -0.5, "RPBE-D3": -0.48, "HSE06-D3": -0.63, "ωB97M-V": -0.5}, {"member": "HCl", "note": "0.9 per nm²; hydrogen-bonded; counted from a metastable form of the clean slab; the search also met a lower product of a reaction, at -1.65 eV in r²SCAN+rVV10; its class is unchecked against measurements", "r²SCAN+rVV10": -0.48, "rev-vdW-DF2": -0.43, "RPBE-D3": -0.43, "HSE06-D3": -0.48, "ωB97M-V": -0.38}], "agreement": {"margin": 0.05, "all methods": {"on_each_member's_sign": {"agree": 4, "disagree": 0}, "on_each_pair's_order": {"agree": 1, "disagree": 0, "too_close_to_tell": 5}}, "rev-vdW-DF2 against r²SCAN+rVV10": {"on_each_member's_sign": {"agree": 4, "disagree": 0}, "on_each_pair's_order": {"agree": 5, "disagree": 0, "too_close_to_tell": 1}, "mean_difference": 0.0825, "mean_absolute_difference_as_percent_of_the_mean_size": 16.7, "mean_absolute_difference_in_changes_between_members_as_percent_of_their_mean_size": 33.8}, "RPBE-D3 against r²SCAN+rVV10": {"on_each_member's_sign": {"agree": 4, "disagree": 0}, "on_each_pair's_order": {"agree": 3, "disagree": 0, "too_close_to_tell": 3}, "mean_difference": 0.09, "mean_absolute_difference_as_percent_of_the_mean_size": 18.2, "mean_absolute_difference_in_changes_between_members_as_percent_of_their_mean_size": 50.0}, "HSE06-D3 against r²SCAN+rVV10": {"on_each_member's_sign": {"agree": 4, "disagree": 0}, "on_each_pair's_order": {"agree": 5, "disagree": 0, "too_close_to_tell": 1}, "mean_difference": -0.0175, "mean_absolute_difference_as_percent_of_the_mean_size": 3.5, "mean_absolute_difference_in_changes_between_members_as_percent_of_their_mean_size": 21.2}, "ωB97M-V against r²SCAN+rVV10": {"on_each_member's_sign": {"agree": 4, "disagree": 0}, "on_each_pair's_order": {"agree": 3, "disagree": 0, "too_close_to_tell": 3}, "mean_difference": 0.06, "mean_absolute_difference_as_percent_of_the_mean_size": 15.2, "mean_absolute_difference_in_changes_between_members_as_percent_of_their_mean_size": 67.5}}}]}